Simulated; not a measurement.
{"series": "Core-level shifts of Au in β-Si₃N₄", "what_changes": "its site, its partner and the charge", "about": "These values are gathered from the members' own records, and the series may have further members that aren't given here. A pair of members is compared in the methods that have both. The methods disagree on it if two put it in opposite orders, each by more than any stated margin, and it's otherwise too close to tell if one is within that margin. Signs are counted likewise. A percentage is null where the mean size is within the margin. Agreement between methods doesn't show that they're right.", "quantities": [{"quantity": "its Au 4f shift, against the line of Au_Si(-3) in the same crystal, in eV", "methods_and_checks": ["Each is a ΔSCF shift in VASP, with a whole core hole, on r²SCAN's structure in a cell of 168 sites, and is positive for a higher binding energy. A small v is a vacancy. This method missed its lab check: r²SCAN's shifts of hosts' atoms were a mean 56% off those measured for the same bonds at surfaces, at interfaces and in films, mostly too large at charged defects and too small at neutral ones, and its shifts of guests were 89% off. That of Si–H in silicon had the wrong sign, and no metal's line was checked. Au's PAW file holds its 5s and 5p shells frozen. It wasn't tested, but in our tests on gas molecules such files made W's and Pt's 4f shifts 31 and 4% larger than all-electron ΔSCF's in PySCF."], "members": [{"member": "Au_Si(-1)", "note": "The Au has 4 N at 1.97 to 2.22 Å. In the search for starts, another spin was too close to this closed shell to tell which is lower. With the hole the lowest empty level lies only 0.07 eV in r²SCAN and 0.04 eV in PBEsol above the highest filled one, at this k-point, and the far atoms feel only part of the charge that they do of a hole in the perfect crystal (65% in r²SCAN and 54% in PBEsol). So some charge may have fallen towards that hole, or another final state may lie close by, and this shift is less sure.", "r²SCAN": 2.58, "HSE06": 3.02, "PBEsol": 2.37}, {"member": "Au_i(+1)", "note": "The Au has 9 N at 2.37 to 2.86 Å and 3 Si at 2.74 Å.", "r²SCAN": 2.82, "HSE06": 2.95, "PBEsol": 2.69}, {"member": "Au_i(-1)", "note": "The Au has 5 Si at 2.61 to 3.09 Å and 9 N at 2.65 to 2.92 Å. A list of an atom's neighbours stops at twelve or fourteen, and may skip mere contacts, so more atoms can lie within its range of lengths.", "r²SCAN": 0.77, "HSE06": 0.71, "PBEsol": 0.69}], "agreement": {"margin": 0.1, "all methods": {"on_each_member's_sign": {"agree": 3, "disagree": 0}, "on_each_pair's_order": {"agree": 2, "disagree": 0, "too_close_to_tell": 1}}, "HSE06 against r²SCAN": {"on_each_member's_sign": {"agree": 3, "disagree": 0}, "on_each_pair's_order": {"agree": 2, "disagree": 0, "too_close_to_tell": 1}, "mean_difference": 0.17, "mean_absolute_difference_as_percent_of_the_mean_size": 10.2, "mean_absolute_difference_in_changes_between_members_as_percent_of_their_mean_size": 24.4}, "PBEsol against r²SCAN": {"on_each_member's_sign": {"agree": 3, "disagree": 0}, "on_each_pair's_order": {"agree": 3, "disagree": 0}, "mean_difference": -0.14, "mean_absolute_difference_as_percent_of_the_mean_size": 6.8, "mean_absolute_difference_in_changes_between_members_as_percent_of_their_mean_size": 6.3}}}]}